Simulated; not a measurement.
{"subject": "Segregation of Ge to the Σ5 (310)[001] symmetric tilt boundary of Ir (fcc)", "series": ["Guests at the Σ5 (310)[001] symmetric tilt boundary of Ir (fcc), in which the guest changes", "Ge at the grain boundaries of Ir (fcc), in which the boundary changes", "Ge at the Σ5 (310)[001] symmetric tilt boundary of fcc metals, in which the host changes"], "method": "Plane-wave PAW r²SCAN, at a cutoff of 570 eV, with no spin–orbit coupling, zero-point energy or entropy. The periodic cell has 176 sites and one guest for every 0.94 nm² of the boundary, 9.8 Å from its images. Its size is fixed, and its second boundary, whose atoms are held, is 13.8 Å away. The learned potential PET-MAD proposed forms at the boundary from 21 starts. r²SCAN relaxed 7 of those forms, mostly the likeliest to be lowest. The perfect crystal, in a cell of 108 sites, was searched likewise. The starts had the guest both on sites and in holes, and an atom that it replaces goes to the perfect crystal. A guest beside a vacancy wasn't tried, and a large one may lie lower there. Relaxations ran to 0.015 eV/Å, looser than the program's default, on 4 k-points with a Gaussian smearing of 0.25 eV. Each energy is a single point on 23 k-points, at a smearing of 0.15 eV, with a search for lower electronic states, extrapolated to no smearing. In those the program solves a few k-points and interpolates to the rest, which isn't its default, and the search's trials take a coarser mesh. The other cells' meshes are about as dense. The other methods are such single points on r²SCAN's lowest structures, scaled to their own volume of Ir: PBEsol (330 eV, lengths × 0.9959) and RPBE (330 eV, lengths × 1.011). Neighbours are an element's atoms up to 1.25 times as far as its nearest. A segregation energy is a form's energy less that of the guest's lowest form in the perfect crystal, so a negative one means that the boundary binds it. Whether the guest would dissolve or precipitate isn't tested.", "known_errors": "In our tests on 14 cases in metals, twice the area moved the lowest segregation energy by 0.04 eV on average (6% of the mean size, and at most 0.20 eV), and the change in the work of separation by 0.05 eV on average (5% of the mean size, and at most 0.39 eV). Harder searches on other potentials found a form over 0.05 eV lower, in the bulk or at the boundary, in none of 40 random cases, and on the faces in 1 of 40.", "lab_check": "This sort missed its lab check, of segregation energies in metals. Differences between guests' enthalpies in one metal were off by 0.43 eV, or 139% of their measured size. The median of three of our higher-energy boundaries stood for a polycrystal. Ours is the lowest site's energy at 0 K, while a measurement is made hot, and averages over many sites.", "clean_boundary": {"method": "r²SCAN", "crystal": "fcc", "sigma": 5, "disorientation_deg": 36.87, "energy_J_m2": 1.66, "excess_volume_A": 0.41, "work_of_separation_J_m2": 5.01, "roomiest_hole_radius_A": 2.13, "roomiest_hole_radius_in_the_bulk_A": 1.92, "repeat_in_coincidence_cells": 1, "found_by": "A search of 1,660 trials on interatomic potentials, ranked by the learned PET-MAD, varied the grains' slide, the boundary's number of atoms and its repeat, at the crystal's composition. r²SCAN relaxed the lowest candidates, and this is the lowest of those that ended soundly, or the simplest that ties with it."}, "in_the_perfect_crystal": [{"form": "in place of Ir", "r²SCAN": {"site_without_the_guest": {"neighbours": "12 Ir at a mean 2.72 Å", "Voronoi_volume_A3": 14.2}, "guest_to_neighbours_A": {"Ir": [2.72, 2.72, 2.72, 2.72, 2.72, 2.72, 2.72, 2.72, 2.72, 2.72, 2.72, 2.72]}, "guest_Voronoi_volume_A3": 14.3, "largest_move_of_the_host_A": 0.01, "guest_Bader_charge_e": 0.73}}], "at_the_boundary": [{"form": "in place of Ir, 1.8 Å from the plane", "such_places_per_nm2": 8.56, "r²SCAN": {"site_without_the_guest": {"neighbours": "10 Ir at a mean 2.67 Å", "Voronoi_volume_A3": 14.9}, "guest_to_neighbours_A": {"Ir": [2.43, 2.56, 2.6, 2.6, 2.66, 2.67, 2.76, 2.76, 2.8, 2.8]}, "guest_Voronoi_volume_A3": 14.8, "largest_move_of_the_host_A": 0.14, "guest_Bader_charge_e": 0.71, "segregation_energy_eV": -0.86}}, {"form": "in place of Ir, 0.6 Å from the plane", "such_places_per_nm2": 8.56, "r²SCAN": {"site_without_the_guest": {"neighbours": "9 Ir at a mean 2.68 Å", "Voronoi_volume_A3": 15.4}, "guest_to_neighbours_A": {"Ir": [2.43, 2.58, 2.58, 2.58, 2.68, 2.85, 2.86, 2.86, 2.86]}, "guest_Voronoi_volume_A3": 15.6, "largest_move_of_the_host_A": 0.11, "guest_Bader_charge_e": 0.58, "segregation_energy_eV": -0.8}}, {"form": "in place of Ir, 1.1 Å from the plane (the roomiest site)", "such_places_per_nm2": 8.56, "r²SCAN": {"site_without_the_guest": {"neighbours": "10 Ir at a mean 2.75 Å", "Voronoi_volume_A3": 16.6}, "guest_to_neighbours_A": {"Ir": [2.68, 2.69, 2.7, 2.71, 2.82, 2.83, 2.83, 2.85, 2.86, 2.87, 3.32]}, "guest_Voronoi_volume_A3": 16.9, "largest_move_of_the_host_A": 0.07, "guest_Bader_charge_e": 0.62, "segregation_energy_eV": -0.58}}, {"form": "interstitial, 0.8 Å from the plane", "such_places_per_nm2": 8.56, "r²SCAN": {"nearest_site_of_the_clean_cell_A": 1.6, "guest_to_neighbours_A": {"Ir": [2.37, 2.37, 2.44, 2.47, 2.52, 2.53, 2.63, 2.8]}, "guest_Voronoi_volume_A3": 13.7, "largest_move_of_the_host_A": 1.37, "guest_Bader_charge_e": 0.74, "segregation_energy_eV": -0.5}}, {"form": "in place of Ir, 2.3 Å from the plane", "such_places_per_nm2": 8.56, "r²SCAN": {"site_without_the_guest": {"neighbours": "11 Ir at a mean 2.70 Å", "Voronoi_volume_A3": 14.8}, "guest_to_neighbours_A": {"Ir": [2.53, 2.53, 2.7, 2.7, 2.73, 2.74, 2.79, 2.8, 2.8, 2.85, 2.85]}, "guest_Voronoi_volume_A3": 15.1, "largest_move_of_the_host_A": 0.14, "guest_Bader_charge_e": 0.73, "segregation_energy_eV": -0.35}}, {"form": "in place of Ir, 3.5 Å from the plane (the tightest site)", "such_places_per_nm2": 8.56, "r²SCAN": {"site_without_the_guest": {"neighbours": "12 Ir at a mean 2.71 Å", "Voronoi_volume_A3": 14.1}, "guest_to_neighbours_A": {"Ir": [2.58, 2.58, 2.69, 2.7, 2.7, 2.73, 2.76, 2.77, 2.77, 2.81, 2.81, 2.85]}, "guest_Voronoi_volume_A3": 14.3, "largest_move_of_the_host_A": 0.08, "guest_Bader_charge_e": 0.77, "segregation_energy_eV": -0.11}}], "lowest_form": {"segregation_energy_eV": {"r²SCAN": -0.86, "PBEsol": -0.87, "RPBE": -0.79}, "agreement": "The methods agree on the sign. In r²SCAN, PBEsol and RPBE the boundary binds the guest. They span 0.08 eV, or 9% of the largest."}, "cohesion": {"method": "The cell is parted at the weakest cut that was found for the clean boundary (others may be as weak) by 13 Å of vacuum, with a dipole correction, and relaxed. The change in the work of separation is the guest's energy on the faces less that in its lowest form at the boundary (Rice and Wang's measure), so a positive one strengthens it and a negative one embrittles it. This is ideal brittle parting, with no plasticity, and it matters only as far as the guest gathers there. r²SCAN relaxed 4 of the potential's forms on the faces. Some places that would also draw an added Ir atom out of the perfect crystal aren't counted for an added guest.", "lab_check": "This sort passed its lab check, of the sign of a guest's effect on cohesion in metals. Most of those measurements are loose, and the size of the change is unchecked.", "with_the_guest_in_its_lowest_form_on_or_just_under_either_face": {"form": "added, 1.1 Å beyond the outermost plane of a face", "r²SCAN": {"guest_to_neighbours_A": {"Ir": [2.51, 2.52, 2.53, 2.53]}, "largest_move_of_the_host_A": 0.07, "guest_Bader_charge_e": 0.41, "change_in_work_function_eV": -0.08, "segregation_energy_eV": -2.67}, "change_in_work_of_separation_eV_per_guest": {"r²SCAN": -1.81, "PBEsol": -1.74, "RPBE": -1.69}, "at_this_coverage": {"r²SCAN": {"J_m2": -0.31, "percent_of_the_clean_work": -6.2}}, "agreement": "The methods agree on the sign. In r²SCAN, PBEsol and RPBE it lowers the work of separation of the boundary. They span 0.12 eV, or 7% of the largest."}, "with_the_guest_left_where_that_cut_finds_it": {"form": "in place of Ir, in the outermost plane of a face", "r²SCAN": {"site_without_the_guest": {"neighbours": "9 Ir at a mean 2.70 Å"}, "guest_off_that_site_A": 1.17, "guest_to_neighbours_A": {"Ir": [2.47, 2.47, 2.48, 3.06]}, "largest_move_of_the_host_A": 0.34, "guest_Bader_charge_e": 0.57, "change_in_work_function_eV": -0.04, "segregation_energy_eV": -1.47}, "change_in_work_of_separation_eV_per_guest": {"r²SCAN": -0.61, "PBEsol": -0.48, "RPBE": -0.55}, "at_this_coverage": {"r²SCAN": {"J_m2": -0.1, "percent_of_the_clean_work": -2.1}}, "agreement": "The methods agree on the sign. In r²SCAN, PBEsol and RPBE it lowers the work of this parting, which isn't the easiest. They span 0.13 eV, or 21% of the largest."}}, "structure": {"about": "The lowest form at the boundary, relaxed in r²SCAN, in Å, from the guest outwards. The boundary is normal to z.", "cell": [[7.69, 6.079, 0.0], [-7.69, 6.079, 0.0], [0.0, 0.0, 27.56]], "atoms": "Ge 0.00 0.00 0.00; Ir 0.00 -0.57 2.36; Ir 0.00 2.24 1.23; Ir -1.92 -0.57 -1.66; Ir 1.92 -0.57 -1.66; Ir 0.00 1.25 -2.35; Ir 0.00 -2.45 -1.07; Ir 1.95 1.89 -0.49; Ir -1.96 1.89 -0.49; Ir -1.94 -1.85 0.79; Ir 1.94 -1.85 0.79; Ir 0.00 -1.19 -3.49; Ir 1.94 1.30 2.94; Ir -1.95 1.30 2.94; Ir 0.00 3.64 -1.05; Ir 3.84 0.01 0.04; Ir -3.85 0.01 0.04; Ir 0.00 -3.75 1.25; Ir 1.92 0.62 -4.13; Ir -1.92 0.62 -4.13; Ir -3.85 -0.64 2.44; Ir 3.85 -0.64 2.44; Ir -1.92 -3.02 -2.91; Ir 1.92 -3.02 -2.91; Ir 1.92 3.06 -2.92; Ir -1.93 3.06 -2.91; Ir 3.83 -2.42 -1.06; Ir -3.83 -2.42 -1.06; Ir 3.84 1.24 -2.34; Ir -3.84 1.24 -2.34; Ir 1.92 -4.23 -0.47; Ir -1.93 -4.23 -0.47; Ir 3.85 2.35 1.26; Ir 0.00 -2.96 3.63; Ir -3.85 2.35 1.26; Ir 1.91 -1.12 4.13; Ir -1.91 -1.12 4.13; Ir 1.91 4.28 0.78; Ir -1.92 4.28 0.78; Ir 0.00 3.10 3.63; Ir 0.00 0.67 4.76; Ir 3.85 -1.19 -3.52; Ir -3.85 -1.19 -3.52; Ir 0.00 2.47 -4.76; Ir 0.00 -4.84 -2.34; Ir -1.92 -1.81 -5.33; Ir 1.92 -1.81 -5.33; Ir 0.00 0.02 -5.95; Ir 0.00 5.44 2.43; Ir 0.00 -3.61 -4.75; Ir 0.00 4.89 -3.51; Ir 5.76 -0.58 -1.70; Ir -5.77 -0.58 -1.70; Ir 3.84 -2.98 3.65; Ir -3.85 -2.98 3.65; Ir 3.85 0.66 4.76; Ir -3.85 0.66 4.76; Ir -1.92 2.51 5.38; Ir 1.92 2.51 5.38; Ir 0.00 -1.75 6.02; Ir 3.85 2.46 -4.76; Ir -3.85 2.46 -4.76; Ir 5.77 1.29 2.94; Ir -5.77 1.29 2.94; Ir 1.92 -3.56 5.37; Ir -1.92 -3.56 5.37; Ir 1.92 0.06 6.59; Ir -1.92 0.06 6.59; Ir -3.84 0.03 -5.96; Ir 3.84 0.03 -5.96; Ir -1.93 4.27 -5.32; Ir -1.92 1.85 -6.57; Ir 1.93 4.27 -5.32; Ir 1.92 1.85 -6.57; Ir -5.77 0.63 -4.13; Ir 5.77 0.63 -4.13; Ir 5.77 -1.13 4.16; Ir -5.77 -1.13 4.16; Ir 0.00 -5.41 4.76; Ir -3.84 -1.75 6.02; Ir 3.84 -1.75 6.02; Ir 0.00 4.33 6.02; Ir 0.00 1.89 7.20; Ir 0.00 -2.40 -7.18; Ir 7.69 0.00 0.02; Ir 1.92 -0.58 -7.75; Ir -1.92 -0.58 -7.75; Ir -1.92 -4.23 -6.58; Ir 1.92 -4.23 -6.58; Ir 0.00 3.68 -7.17; Ir 0.00 -4.19 7.20; Ir 3.85 1.89 7.20; Ir -3.85 1.89 7.20; Ir -1.92 -2.38 7.82; Ir 1.92 -2.38 7.82; Ir 0.00 -0.54 8.44; Ir 0.00 1.23 -8.39; Ir -3.84 -2.40 -7.18; Ir 3.84 -2.40 -7.18; Ir 0.00 -6.05 -5.96; Ir 5.77 0.06 6.60; Ir -5.77 0.06 6.60; Ir -1.92 3.70 7.82; Ir 1.93 3.70 7.82; Ir 3.84 -0.54 8.45; Ir -3.84 -0.54 8.45; Ir -1.92 1.26 9.02; Ir 1.92 1.26 9.02; Ir -3.84 1.23 -8.39; Ir 3.84 1.23 -8.39; Ir 5.77 -0.59 -7.75; Ir -5.77 -0.59 -7.75; Ir 0.00 -1.20 -9.62; Ir 0.00 -4.85 -8.39; Ir -1.92 -3.00 -9.02; Ir 1.93 -3.00 -9.02; Ir -1.92 3.08 -9.02; Ir 1.93 3.08 -9.02; Ir 0.00 -2.98 9.64; Ir 0.00 5.54 8.44; Ir 0.00 3.10 9.64; Ir -1.92 0.65 -10.12; Ir 1.92 0.65 -10.12; Ir -3.84 -1.20 -9.62; Ir 3.85 -1.20 -9.62; Ir -1.92 -1.17 10.26; Ir 1.92 -1.17 10.26; Ir -5.77 1.26 9.02; Ir 5.77 1.26 9.02; Ir 0.00 4.88 -9.62; Ir -3.84 -2.98 9.64; Ir 3.84 -2.98 9.64; Ir 0.00 0.66 10.87; Ir 0.00 2.46 -10.85; Ir 0.00 -3.62 -10.85; Ir -3.84 0.66 10.87; Ir 3.85 0.66 10.87; Ir -1.92 -1.69 -11.34; Ir 1.92 -1.69 -11.34; Ir -5.77 0.65 -10.12; Ir 5.77 0.65 -10.12; Ir -3.84 2.46 -10.85; Ir 3.85 2.46 -10.85; Ir -5.77 -1.17 10.26; Ir 5.77 -1.17 10.26; Ir -1.92 2.47 11.43; Ir 1.92 2.47 11.43; Ir 0.00 -5.42 10.87; Ir 1.92 -3.61 11.43; Ir -1.92 -3.61 11.43; Ir 0.00 -1.80 12.08; Ir -1.92 4.39 -11.34; Ir 1.92 4.39 -11.34; Ir -1.92 1.35 -12.53; Ir 1.92 1.35 -12.53; Ir -3.84 -1.80 12.08; Ir 3.85 -1.80 12.08; Ir 0.00 4.28 12.08; Ir -1.92 0.05 12.71; Ir 1.92 0.05 12.71; Ir 0.00 -0.58 -13.02; Ir 0.00 1.85 13.31; Ir -3.84 -0.58 -13.02; Ir 3.85 -0.58 -13.02; Ir -5.77 1.35 -12.53; Ir 5.77 1.35 -12.53; Ir -5.76 0.05 12.71; Ir 5.77 0.05 12.71; Ir 0.00 -4.23 13.31; Ir -3.84 1.85 13.31; Ir 3.85 1.85 13.31; Ir -1.92 -2.39 -13.75; Ir 1.92 -2.39 -13.75; Ir 0.00 5.50 -13.02; Ir -1.92 3.69 -13.75; Ir 1.92 3.69 -13.75"}, "run_times": ["relaxations with the learned potential PET-MAD, which propose the guest's sites, 3 runs (108 to 176 atoms): 60 to 225 s each on 16 vCPUs (AMD EPYC, Intel Xeon).", "r²SCAN relaxation, 3 runs (108 to 109 atoms): 135 to 436 s each on 8 vCPUs (AMD EPYC, Intel Xeon).", "r²SCAN single point, with a search for lower electronic states, in the DFT code, 2 runs (108 atoms): 302 to 650 s each on 16 vCPUs (AMD EPYC, Intel Xeon 6975P-C).", "PBEsol stresses of the perfect crystal, for its lattice, in the DFT code (1 atoms): 5 s on 16 vCPUs (AMD EPYC).", "PBEsol single point, with a search for lower electronic states, in the DFT code, 2 runs (108 atoms): 139 to 147 s each on 8 vCPUs (AMD EPYC, Intel Xeon).", "RPBE stresses of the perfect crystal, for its lattice, in the DFT code (1 atoms): 5 s on 16 vCPUs (AMD EPYC).", "RPBE single point, with a search for lower electronic states, in the DFT code, 2 runs (108 atoms): 145 to 169 s each on 8 vCPUs (AMD EPYC, Intel Xeon).", "r²SCAN relaxation, 7 runs (176 to 177 atoms): 16 to 30 s each on one H100.", "r²SCAN relaxation, 8 runs (176 to 177 atoms): 526 to 777 s each on 16 vCPUs (AMD EPYC 9755, Intel Xeon 6975P-C).", "r²SCAN single point, with a search for lower electronic states, in the DFT code, 2 runs (176 atoms): 64 to 105 s each on one H200.", "r²SCAN single point, with a search for lower electronic states, in the DFT code, 9 runs (176 to 177 atoms): 63 to 131 s each on one H100.", "PBEsol single point, with a search for lower electronic states, in the DFT code, 3 runs (176 to 177 atoms): 35 to 42 s each on one H100.", "PBEsol single point, with a search for lower electronic states, in the DFT code (176 atoms): 29 s on one H200.", "RPBE single point, with a search for lower electronic states, in the DFT code, 3 runs (176 to 177 atoms): 33 to 40 s each on one H100.", "RPBE single point, with a search for lower electronic states, in the DFT code (176 atoms): 31 s on one H200.", "r²SCAN relaxation (176 atoms): 18 s on one H200.", "PBEsol single point, with a search for lower electronic states, in the DFT code (176 atoms): 856 s on 16 vCPUs (AMD EPYC).", "RPBE single point, with a search for lower electronic states, in the DFT code (176 atoms): 926 s on 16 vCPUs (AMD EPYC)."]}